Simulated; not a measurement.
{"subject": "a clean grain boundary", "material": "IrAl (CsCl type)", "boundary": "Σ41 (443)[1-10] symmetric tilt boundary", "method": "Plane-wave PAW DFT in our DFT code, at 0 K, without vibrations or spin–orbit coupling. The cell is a periodic bicrystal of 100 atoms, with two equivalent boundaries about 12 Å apart. r²SCAN relaxed its atoms (to 0.01 eV/Å, from a shaken start in place of the program's test for saddles) and its third vector, with the other two held at r²SCAN's bulk lattice. The boundary's energy is the bicrystal's excess over the perfect crystal, on the same k-points in the plane. The work of separation is the energy to part one boundary into two faces in 2 times its repeat, so it has no plastic work and no larger reconstruction. The faces are as the cut leaves them, and may keep part of the boundary. They may also be rough, or rebuild within that repeat as they relax. r²SCAN relaxed the faces on a coarser mesh, and their energy is on one as fine as the bicrystal's. Wherever its k-points in the plane aren't the bicrystal's, the work counts from a further single point of the bicrystal on them. The values in PBEsol and RPBE are single points on r²SCAN's structures, scaled evenly to each method's own bulk volume. The bicrystal's mesh has 64 k-points, a Gaussian smearing of 0.15 eV is extrapolated to none, and the smooth cutoff's middle is 570 eV in r²SCAN, 450 eV in PBEsol and 450 eV in RPBE. The search for lower electronic states was on for these energies.", "search": "Potentials only proposed the structures. 4,527 trials, many with annealing, varied the grains' slide and the boundary's number of atoms, in repeats of up to 2 coincidence cells, at the crystal's own composition. Most ran on the learned potential NEP89, and the learned potential PET-MAD ranked the best. The first two searches, which were independent, did not end on the same energy. r²SCAN relaxed 4 candidates, and this is the lowest that ended soundly, or the simplest within 0.003 J/m² plus 0.7% of it. The cut is the weakest that the potential found in 745 trials, in the boundary's own repeat and a larger one. It tried flat and wavy cuts, and others from annealing which side each atom goes to, on a fitted count of broken bonds.", "lab_check": "Our energies of conducting compounds' boundaries have no lab check, as we found no usable measurement.", "our_tests": "These are of samples from all our crystals. Of 62 boundaries searched again, about three times as long and from other seeds, 4 fell by 3 to 5% in energy and no other by over 1%. In 30, grains 1.7 times as thick changed the energy by 1.3% on average (at most 6.5%), and the excess volume by 0.03 Å (10% of its mean). Relaxing 13 again, with no symmetry and the program's own tolerances and test for saddles, left 12 within 0.5%, while one grain of the other transformed. On six, VASP's r²SCAN was within 3% of our DFT code's in the work of separation, and in the energy within 4%, or 0.003 J/m² for a twin of 0.02.", "doubts": ["Its work of separation is an upper bound, as a larger repeat or a further search may find a weaker cut.", "Some of these results are doubtful; see the notes after them."], "geometry": {"relation": "The upper grain is the lower one turned by 180° about the boundary's normal.", "disorientation_deg": 55.9, "lower_grain's_directions": {"x": "[1-10]", "y": "[33-8]"}, "r²SCAN_lattice_constants_A": [2.994, 2.994, 2.994], "in_series": ["symmetric tilt about [1-10], at 124.1° (the tilt angle, which is 0° on (001))"]}, "boundary_energy_J_m2": {"r²SCAN": 1.475, "PBEsol": 1.416, "RPBE": 1.242}, "work_of_separation_J_m2": {"r²SCAN": 3.45, "PBEsol": 3.65, "RPBE": 2.83}, "agreement": "The methods agree on the sign of the boundary's energy, and span 16% of r²SCAN's value. The methods agree on the sign of the work of separation, and span 24% of r²SCAN's value.", "r²SCAN_plain_faces": {"about": "r²SCAN relaxed the perfect crystal's slab, 14 Å thick or more and in its smallest repeat, at the flat cut on this plane that the potential found weakest. Where the grains' planes differ, it's the mean of their two slabs. The work to those faces is the work of that cleaving less the boundary's energy.", "work_of_cleaving_the_perfect_crystal_J_m2": 5.03, "work_of_separation_to_those_faces_J_m2": 3.56}, "r²SCAN_form": {"about": "A bond joins unlike atoms within 3.24 Å, so any between like atoms go uncounted. An atom is disturbed if its nearest shells, of twelve or more atoms, lie, as a root mean square, over a tenth of the shortest bond from their places in either grain. A hole's radius is the distance from its middle to the nearest nucleus. Counts are for one boundary.", "excess_volume_A3_per_A2": 0.53, "repeat_in_coincidence_cells": 1, "repeat's_area_A2": 57.4, "the_boundary's_plane_is": "no mirror or glide plane", "disturbed_atoms_per_nm2": 40.1, "net_bonds_missing_per_nm2": 17.4, "bonds_cut_in_separation_per_nm2": 24.4, "shortest_distances_A": {"bicrystal": {"Al–Al": 2.43, "Al–Ir": 2.39, "Ir–Ir": 2.67}, "bulk": {"Al–Al": 2.99, "Al–Ir": 2.59, "Ir–Ir": 2.99}}, "roomiest_hole's_radius_A": {"bicrystal": 2.17, "bulk": 1.67}}, "r²SCAN_sites": {"about": "The 12 most disturbed of the boundary's unlike sites, and then the bulk's.", "columns": ["element", "height_over_the_boundary_A", "in_each_repeat", "bonds", "shortest_bond_A", "mean_bond_A", "voronoi_volume_A3", "bader_charge_e"], "rows": [["Ir", 0.89, 1, 6, 2.48, 2.54, 14.0, -2.41], ["Al", 0.79, 1, 9, 2.54, 2.8, 16.5, 2.12], ["Al", -1.82, 1, 8, 2.62, 2.8, 16.8, 2.11], ["Al", -0.28, 1, 6, 2.39, 2.58, 13.6, 2.11], ["Al", 0.75, 1, 7, 2.61, 2.67, 15.9, 2.15], ["Ir", -0.27, 1, 7, 2.51, 2.65, 14.7, -2.3], ["Al", -1.7, 1, 7, 2.61, 2.74, 16.6, 2.14], ["Ir", 2.19, 1, 7, 2.5, 2.64, 14.3, -2.25], ["Ir", -1.85, 1, 7, 2.51, 2.59, 13.8, -2.49], ["Ir", -3.1, 1, 7, 2.55, 2.59, 14.0, -2.59], ["Al", 2.14, 1, 7, 2.44, 2.56, 12.9, 2.24], ["Ir", -0.48, 1, 7, 2.51, 2.62, 14.1, -2.36], ["Ir", "bulk", null, 8, 2.59, 2.59, 13.4, -2.33], ["Al", "bulk", null, 8, 2.59, 2.59, 13.4, 2.33]]}, "r²SCAN_other_forms": [{"repeat_in_coincidence_cells": 1, "boundary_energy_J_m2": 1.578, "excess_volume_A3_per_A2": 0.62}, {"repeat_in_coincidence_cells": 1, "boundary_energy_J_m2": 1.581, "excess_volume_A3_per_A2": 0.44}], "r²SCAN_structure": {"about": "The relaxed bicrystal, in Cartesian Å. One boundary lies at z = 12.22, and the other at about 0.", "cell": [[4.234, 0.0, 0.0], [-2.117, 13.554, 0.0], [0.0, 0.0, 24.435]], "atoms": ["Al -1.06 10.04 0.47", "Al 3.18 0.12 0.75", "Al 1.06 3.64 0.79", "Ir 3.18 5.05 0.89", "Ir 1.06 8.48 1.04", "Ir -1.06 12.33 1.60", "Al -1.06 7.24 2.14", "Ir 3.18 2.44 2.19", "Al 1.06 10.92 2.22", "Al 1.06 1.12 2.63", "Ir 1.06 5.95 2.69", "Ir -1.06 9.59 3.02", "Al 3.18 4.64 3.38", "Ir 1.06 13.29 3.41", "Al 1.06 8.27 3.70", "Ir 1.06 3.35 4.07", "Al -1.06 11.97 4.08", "Ir -1.06 6.97 4.56", "Al 3.18 2.02 4.68", "Ir 1.06 10.62 4.82", "Al 1.06 5.63 5.21", "Ir 1.06 0.69 5.30", "Al -1.06 9.31 5.57", "Ir 3.18 4.34 5.94", "Al 1.06 12.95 5.98", "Ir 1.06 7.99 6.32", "Al 1.06 3.00 6.59", "Ir -1.06 11.62 6.66", "Al 3.18 6.64 7.07", "Ir 3.18 1.68 7.20", "Al 1.06 10.33 7.43", "Ir 1.06 5.31 7.79", "Al 1.06 0.39 7.87", "Ir -1.06 9.00 8.11", "Ir 1.06 12.62 8.52", "Al 3.18 3.94 8.58", "Al 1.06 7.65 8.89", "Ir 1.06 2.63 9.12", "Al -1.06 11.35 9.25", "Ir 3.18 6.30 9.55", "Ir 1.06 10.01 9.94", "Ir 1.06 0.12 10.37", "Al 3.18 1.66 10.39", "Al 1.06 4.84 10.52", "Al -1.06 8.73 10.64", "Al 1.06 12.37 11.12", "Ir 1.06 7.42 11.36", "Ir -1.06 11.05 11.74", "Al 3.18 6.18 11.94", "Ir 1.06 2.36 11.95", "Al 3.18 3.52 12.68", "Al -1.06 13.44 12.97", "Al 1.06 9.91 13.01", "Ir -1.06 8.50 13.11", "Ir 1.06 5.08 13.25", "Ir 3.18 1.23 13.82", "Al 3.18 6.31 14.36", "Ir -1.06 11.11 14.41", "Al 1.06 2.63 14.44", "Al 1.06 12.43 14.85", "Ir 1.06 7.61 14.91", "Ir 3.18 3.96 15.24", "Al -1.06 8.91 15.60", "Ir 1.06 0.26 15.63", "Al 1.06 5.28 15.92", "Ir 1.06 10.21 16.29", "Al 3.18 1.58 16.30", "Ir 3.18 6.58 16.78", "Al -1.06 11.53 16.90", "Ir 1.06 2.94 17.04", "Al 1.06 7.92 17.43", "Ir 1.06 12.86 17.52", "Al 3.18 4.24 17.79", "Ir -1.06 9.22 18.16", "Al 1.06 0.60 18.20", "Ir 1.06 5.57 18.53", "Al 1.06 10.55 18.80", "Ir 3.18 1.93 18.88", "Al -1.06 6.92 19.28", "Ir -1.06 11.87 19.42", "Al 1.06 3.23 19.64", "Ir 1.06 8.25 20.00", "Al 1.06 13.16 20.09", "Ir 3.18 4.56 20.32", "Ir 1.06 0.93 20.73", "Al -1.06 9.61 20.79", "Al 1.06 5.90 21.10", "Ir 1.06 10.92 21.34", "Al 3.18 2.20 21.47", "Ir -1.06 7.25 21.77", "Ir 1.06 3.54 22.15", "Ir 1.06 13.44 22.58", "Al -1.06 11.90 22.61", "Al 1.06 8.72 22.73", "Al 3.18 4.83 22.86", "Al 1.06 1.19 23.34", "Ir 1.06 6.13 23.58", "Ir 3.18 2.50 23.96", "Al -1.06 7.38 24.15", "Ir 1.06 11.19 24.17"]}, "notes_on_the_results": {"doubts": ["The grains are distorted even in their middles (an atom's neighbours lie up to 0.22 Å from their places), so the two boundaries interact. ", "Its other forms may differ from it only in their grains' thickness."]}, "run_times": ["search for the boundary's low forms, on the learned potential NEP89 (in LAMMPS) and the learned potential PET-MAD, 6 runs: 464 to 1,542 s each on 16 vCPUs (AMD EPYC).", "r²SCAN relaxation of the bulk, in our DFT code (2 atoms): 16 s on 16 vCPUs (AMD EPYC).", "r²SCAN relaxation of one form of the boundary, with single points of it and of the perfect crystal, in our DFT code, 3 runs (100 to 104 atoms): 420 to 983 s each on 16 vCPUs (AMD EPYC, Intel Xeon).", "r²SCAN relaxation of one form of the boundary, with single points of it and of the perfect crystal, in our DFT code (196 atoms): 584 s on 32 vCPUs (AMD EPYC).", "r²SCAN single points of the bicrystal and the perfect crystal, in our DFT code, 3 runs (100 to 104 atoms): 873 to 1,180 s each on 32 vCPUs (AMD EPYC, Intel Xeon).", "search for the weakest cut, on the learned potential PET-MAD, 2 runs (100 to 200 atoms): 68 to 227 s each on 16 vCPUs (AMD EPYC, Intel Xeon).", "r²SCAN relaxation and single point of the cleaved cell, in our DFT code, 2 runs (100 atoms): 1,312 to 1,323 s each on 32 vCPUs (AMD EPYC).", "search for the weakest cut, by annealing on broken bonds and then on the learned potential PET-MAD, 2 runs (100 to 200 atoms): 212 to 325 s each on 16 vCPUs (AMD EPYC).", "r²SCAN relaxation and single point of the cleaved cell, in our DFT code, 2 runs (60 to 200 atoms): 39 to 106 s each on one H100.", "r²SCAN single point of the bicrystal, on the k-points of its wider cleaved cell, in our DFT code (100 atoms): 42 s on one H100.", "PBEsol relaxation of the bulk, in our DFT code (2 atoms): 14 s on 16 vCPUs (AMD EPYC).", "PBEsol single points of the bicrystal and the perfect crystal, in our DFT code (100 atoms): 603 s on 16 vCPUs (AMD EPYC).", "PBEsol single point of the cleaved cell, in our DFT code (200 atoms): 31 s on one H100.", "PBEsol single point of the bicrystal, on the k-points of its wider cleaved cell, in our DFT code (100 atoms): 25 s on one H100.", "RPBE relaxation of the bulk, in our DFT code (2 atoms): 12 s on 16 vCPUs (AMD EPYC).", "RPBE single points of the bicrystal and the perfect crystal, in our DFT code (100 atoms): 671 s on 16 vCPUs (AMD EPYC).", "RPBE single point of the cleaved cell, in our DFT code (200 atoms): 33 s on one H100.", "RPBE single point of the bicrystal, on the k-points of its wider cleaved cell, in our DFT code (100 atoms): 21 s on one H100.", "search for the perfect crystal's weakest flat cut, on the learned potential PET-MAD (60 atoms): 36 s on 8 vCPUs (AMD EPYC)."]}